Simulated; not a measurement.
{"step": "Cu(dmap)* → Cu(CH3N(CH3)CH2C(CH3)O)* + H*", "abbreviations": {"dmap": "1-dimethylamino-2-propoxide, C5H12NO"}, "face": "η₂-CuAl(001)", "method": "r²SCAN+rVV10 single points in two plane-wave PAW programs, our DFT code and VASP 6.6.1 (at 600 eV, mostly on its GW or hard potentials, with real-space projectors and from a rough start in RPBE), on a saddle and the minima on its two sides, as rev-vdW-DF2 made them from a learned potential's path. They share the slab of 115 atoms, the k-mesh and the smearing. Both values are without spin, so that they can be compared. rev-vdW-DF2 found no moment at the saddle, though r²SCAN may have a lower, magnetic state. The minima needn't be the lowest states of the reactants and products, and a star marks what is adsorbed. This tests the programs, and says nothing of the functional's own error.", "bonded": {"before": "Cu to 3 Al and 2 Cu; O to 1 Al", "top": "Cu to 3 Al and 2 Cu; H to 1 Al; O to 1 Al", "after": "Cu to 3 Al and 2 Cu; H to 1 Al; O to 1 Al"}, "top_above_the_minimum_before_it_eV": {"our DFT code": 1.23, "VASP": 1.225, "difference": "0.005 eV, 0.4% of their mean size"}, "top_above_the_minimum_after_it_eV": {"our DFT code": 0.048, "VASP": 0.044, "difference": "0.004 eV, of values near zero"}, "run_times": ["r²SCAN+rVV10 single point on a slab in our DFT code, with a search for lower electronic states, 3 runs (135 atoms): 275 to 600 s each on 16 vCPUs (AMD EPYC, Intel Xeon)."]}